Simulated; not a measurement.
{"series": "Covers on the 1.19 nm (111) film of Ag (fcc)", "what_changes": "the element on its upper face, at 6.9 atoms per nm²", "about": "These values are gathered from the members' own records, and the series may have further members that aren't given here. A pair of members is compared in the methods that have both. The methods disagree on it if two put it in opposite orders, each by more than any stated margin, and it's otherwise too close to tell if one is within that margin. Signs are counted likewise. A percentage is null where the mean size is within the margin. Agreement between methods doesn't show that they're right.", "quantities": [{"quantity": "the change in the ballistic conductance along [10-1], in % of the bare film's", "methods_and_checks": ["Plane-wave DFT in VASP, for perfect, free-standing cuts through the crystal, relaxed in r²SCAN, and scaled to each other method's lattice. The cover has one atom in every 2 repeats of the bare film, or 6.9 per nm². It's perfectly ordered, so it changes the bands but scatters nothing. Its atoms lie 2.9 Å apart, in rows that are 5.0 Å apart and run at 60° to [10-1] and 30° to [1-21]. Sizes are nominal. The ballistic conductance counts the open channels at 300 K, and isn't a resistivity. It hasn't been checked against measurements."], "members": [{"member": "Cl", "note": "Cl atoms this close in their rows probably repel one another, so they bind more weakly than in a sparser cover, and their overlap may be much of the change in conductance.", "r²SCAN": -30.0, "PBEsol": -29.0, "RPBE": -29.0}, {"member": "F", "r²SCAN": -30.0, "PBEsol": -31.0, "RPBE": -30.0}, {"member": "H", "note": "In r²SCAN the cover is unstable to its molecules at this coverage.", "r²SCAN": -39.0, "PBEsol": -41.0, "RPBE": -38.0}, {"member": "N", "note": "It has moments in r²SCAN, unlike the bulk in these runs. r²SCAN tends to overestimate a metal's moments, so they may be too large or spurious. The methods differ by over half on the largest moment, which is part of their spread. In r²SCAN the cover is unstable to its molecules at this coverage.", "r²SCAN": -42.0, "PBEsol": -40.0, "RPBE": -45.0}, {"member": "O", "note": "It has moments in r²SCAN, unlike the bulk in these runs. r²SCAN tends to overestimate a metal's moments, so they may be too large or spurious.", "r²SCAN": -35.0, "PBEsol": -33.0, "RPBE": -35.0}], "agreement": {"margin": 3.0, "all methods": {"on_each_member's_sign": {"agree": 5, "disagree": 0}, "on_each_pair's_order": {"agree": 6, "disagree": 0, "too_close_to_tell": 4}}, "PBEsol against r²SCAN": {"on_each_member's_sign": {"agree": 5, "disagree": 0}, "on_each_pair's_order": {"agree": 7, "disagree": 0, "too_close_to_tell": 3}, "mean_difference": 0.4, "mean_absolute_difference_as_percent_of_the_mean_size": 4.5, "mean_absolute_difference_in_changes_between_members_as_percent_of_their_mean_size": 33.3}, "RPBE against r²SCAN": {"on_each_member's_sign": {"agree": 5, "disagree": 0}, "on_each_pair's_order": {"agree": 7, "disagree": 0, "too_close_to_tell": 3}, "mean_difference": -0.2, "mean_absolute_difference_as_percent_of_the_mean_size": 2.8, "mean_absolute_difference_in_changes_between_members_as_percent_of_their_mean_size": 27.3}}}, {"quantity": "the change in the ballistic conductance along [1-21], in % of the bare film's", "methods_and_checks": ["Plane-wave DFT in VASP, for perfect, free-standing cuts through the crystal, relaxed in r²SCAN, and scaled to each other method's lattice. The cover has one atom in every 2 repeats of the bare film, or 6.9 per nm². It's perfectly ordered, so it changes the bands but scatters nothing. Its atoms lie 2.9 Å apart, in rows that are 5.0 Å apart and run at 60° to [10-1] and 30° to [1-21]. Sizes are nominal. The ballistic conductance counts the open channels at 300 K, and isn't a resistivity. It hasn't been checked against measurements."], "members": [{"member": "Cl", "note": "Cl atoms this close in their rows probably repel one another, so they bind more weakly than in a sparser cover, and their overlap may be much of the change in conductance.", "r²SCAN": -16.0, "PBEsol": -12.0, "RPBE": -15.0}, {"member": "F", "r²SCAN": -18.0, "PBEsol": -21.0, "RPBE": -18.0}, {"member": "H", "note": "In r²SCAN the cover is unstable to its molecules at this coverage.", "r²SCAN": -27.0, "PBEsol": -28.0, "RPBE": -26.0}, {"member": "N", "note": "It has moments in r²SCAN, unlike the bulk in these runs. r²SCAN tends to overestimate a metal's moments, so they may be too large or spurious. The methods differ by over half on the largest moment, which is part of their spread. In r²SCAN the cover is unstable to its molecules at this coverage.", "r²SCAN": -30.0, "PBEsol": -28.0, "RPBE": -34.0}, {"member": "O", "note": "It has moments in r²SCAN, unlike the bulk in these runs. r²SCAN tends to overestimate a metal's moments, so they may be too large or spurious.", "r²SCAN": -24.0, "PBEsol": -22.0, "RPBE": -24.0}], "agreement": {"margin": 3.0, "all methods": {"on_each_member's_sign": {"agree": 5, "disagree": 0}, "on_each_pair's_order": {"agree": 6, "disagree": 0, "too_close_to_tell": 4}}, "PBEsol against r²SCAN": {"on_each_member's_sign": {"agree": 5, "disagree": 0}, "on_each_pair's_order": {"agree": 6, "disagree": 0, "too_close_to_tell": 4}, "mean_difference": 0.8, "mean_absolute_difference_as_percent_of_the_mean_size": 10.4, "mean_absolute_difference_in_changes_between_members_as_percent_of_their_mean_size": 45.9}, "RPBE against r²SCAN": {"on_each_member's_sign": {"agree": 5, "disagree": 0}, "on_each_pair's_order": {"agree": 7, "disagree": 0, "too_close_to_tell": 3}, "mean_difference": -0.4, "mean_absolute_difference_as_percent_of_the_mean_size": 5.2, "mean_absolute_difference_in_changes_between_members_as_percent_of_their_mean_size": 29.7}}}]}